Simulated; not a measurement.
{"formula": "FrAs4O6Br", "space_group": "P6/mmm", "property": "effective masses", "method": {"name": "r²SCAN+rVV10 without spin–orbit coupling or phonons, as the bare bands' conductivity masses, averaged over each edge's carriers at 300 K", "program": "Our DFT code and BoltzTraP2 26.3.1", "known_error": "In our tests against HSE06 with spin–orbit coupling, r²SCAN's mean masses were 8% off for the electrons of 12 semiconductors and 13% off for the holes of nine, which were mostly too light."}, "notes": ["A carrier's mass is the harmonic mean over directions.", "The distance to the next band is the least at one k-point, among the states within 0.1 eV of the edge.", "Spin–orbit coupling on its heavy atoms can change the masses markedly.", "Values are capped at 50 mₑ. A heavier mass is only rough, and the interpolation's noise can make it far too light.", "The remaining notes are on the crystal's structure and ground state.", "Nearly all the compounds of Fr from which the hull is built are copies of like elements' compounds, so a missing competing phase is likelier than usual.", "The gap in r²SCAN+rVV10 is typically 20 to 30% too narrow, by our tests."], "structure": {"cell": {"a": 5.276, "c": 9.683}, "sites": [["Fr", "1a", 0, 0, 0], ["As", "4h", "1/3", "2/3", 0.3097], ["O", "6i", 0.5, 0, 0.2093], ["Br", "1b", 0, 0, 0.5]], "relaxed_in": "r²SCAN+rVV10", "starting_structure": "a guess, made by putting other elements into another crystal's structure, with its cell estimated from like compounds, by learned potentials and a fit to DFT's volumes"}, "values": {"electron_mass_mₑ": 0.41, "electron_masses_by_direction_mₑ": {"in the ab plane": 0.32, "along c": 0.97}, "electron_density_of_states_mass_mₑ": 0.44, "effective_density_of_conduction_states_at_300_K_per_cm3": 7.4e+18, "conduction_bottom_at": "Γ", "distance_to_the_next_conduction_band_eV": 0.15, "hole_mass_mₑ": 1.2, "hole_masses_by_direction_mₑ": {"in the ab plane": 0.8, "along c": "over 50"}, "hole_density_of_states_mass_mₑ": 4.4, "effective_density_of_valence_states_at_300_K_per_cm3": 2.3e+20, "valence_top_at": "M", "distance_to_the_next_valence_band_eV": 0.55}, "ground_state": {"method": "r²SCAN+rVV10", "program": "our DFT code", "energy_above_hull_meV_per_atom": 0, "magnetic_order": "none"}, "repeats": [{"of": "a calculation of effective masses", "report": ["Carrier masses, on the structure that our DFT code relaxed, by BoltzTraP2 on VASP's bands in r²SCAN+rVV10 without spin–orbit coupling, whose gap is 3.47 eV. They are averaged over the carriers in all of a band edge's valleys at 300 K, with one relaxation time.", "Electrons, whose edge lies at Γ: 0.31 mₑ in the ab plane and 1.00 along c, with a harmonic mean of 0.41. Their density-of-states mass, with all bands and valleys, is 0.44 mₑ. At the edge's own wavevector, the next band lies 0.25 eV higher. Among the states within 0.1 eV of the edge, that vertical distance falls to about 0.20 eV.", "Holes, whose edge lies at M: 0.80 mₑ in the ab plane and 300 along c, with a harmonic mean of 1.20. Their density-of-states mass, with all bands and valleys, is 4.39 mₑ. At the edge's own wavevector, the next band lies 0.78 eV lower. Among the states within 0.1 eV of the edge, that vertical distance falls to about 0.56 eV.", "A mass over 50 mₑ is only rough, and the interpolation's noise can make it far too light.", "Each run chooses its own uniform k-mesh, which here has 320 points, so part of any difference from another run may be the mesh's."], "run_times": {"this_calculation": ["BoltzTraP2, band interpolation and Boltzmann transport (12 atoms, 4 bands, 282 irreducible k-points): 5 s on 4 vCPUs (AMD EPYC)."]}}], "notes_on_the_results": {"notes": ["Holes, whose edge lies at M: 0.80 mₑ in the ab plane and 290 along c, with a harmonic mean of 1.20. Their density-of-states mass, with all bands and valleys, is 4.38 mₑ. At the edge's own wavevector, the next band lies 0.78 eV lower. Among the states within 0.1 eV of the edge, that vertical distance falls to about 0.55 eV."]}, "run_times": {"this_property": ["Our DFT code, r²SCAN+rVV10 single point with band energies (12 atoms, 75 k-points, bands at 30 k-points): 34 s on 4 vCPUs (Intel Xeon).", "Our DFT code, r²SCAN+rVV10 single point with band energies, 4 runs (12 atoms, 75 k-points): from 16 s (bands at 149 k-points) to 29 s (bands at 320 k-points) on 16 vCPUs (Intel Xeon), summing to 92 s.", "BoltzTraP2, band interpolation and Boltzmann transport (12 atoms, 4 bands, 282 irreducible k-points): 4 s on 4 vCPUs (AMD EPYC).", "Together these used 27 vCPU-minutes."]}}